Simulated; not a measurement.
{"subject": "Segregation of Si to the Σ13 (431)[-111] symmetric tilt boundary of Cu (fcc)", "series": ["Guests at the Σ13 (431)[-111] symmetric tilt boundary of Cu (fcc), in which the guest changes", "Si at the grain boundaries of Cu (fcc), in which the boundary changes", "Si at the Σ13 (431)[-111] symmetric tilt boundary of fcc metals, in which the host changes"], "method": "Plane-wave PAW r²SCAN, at a cutoff of 450 eV, with no spin–orbit coupling, zero-point energy or entropy. The periodic cell has 204 sites and one guest for every 0.98 nm² of the boundary, 9.8 Å from its images. Its size is fixed, and its second boundary, whose atoms are held, is 12.2 Å away. The learned potential PET-MAD proposed forms at the boundary from 72 starts. r²SCAN relaxed 8 of those forms, mostly the likeliest to be lowest. The perfect crystal, in a cell of 108 sites, was searched likewise. The starts had the guest both on sites and in holes, and an atom that it replaces goes to the perfect crystal. A guest beside a vacancy wasn't tried, and a large one may lie lower there. Relaxations ran to 0.015 eV/Å, looser than the program's default, on 4 k-points with a Gaussian smearing of 0.25 eV. Each energy is a single point on 25 k-points, at a smearing of 0.15 eV, with a search for lower electronic states, extrapolated to no smearing. In those the program solves a few k-points and interpolates to the rest, which isn't its default, and the search's trials take a coarser mesh. The other cells' meshes are about as dense. The other methods are such single points on r²SCAN's lowest structures, scaled to their own volume of Cu: PBEsol (360 eV, lengths × 0.9964) and RPBE (360 eV, lengths × 1.0269). Neighbours are an element's atoms up to 1.25 times as far as its nearest. A segregation energy is a form's energy less that of the guest's lowest form in the perfect crystal, so a negative one means that the boundary binds it. Whether the guest would dissolve or precipitate isn't tested.", "known_errors": "In our tests on 14 cases in metals, twice the area moved the lowest segregation energy by 0.04 eV on average (6% of the mean size, and at most 0.20 eV), and the change in the work of separation by 0.05 eV on average (5% of the mean size, and at most 0.39 eV). Harder searches on other potentials found a form over 0.05 eV lower, in the bulk or at the boundary, in none of 40 random cases, and on the faces in 1 of 40.", "lab_check": "This sort missed its lab check, of segregation energies in metals. Differences between guests' enthalpies in one metal were off by 0.43 eV, or 139% of their measured size. The median of three of our higher-energy boundaries stood for a polycrystal. Ours is the lowest site's energy at 0 K, while a measurement is made hot, and averages over many sites.", "clean_boundary": {"method": "r²SCAN", "crystal": "fcc", "sigma": 13, "disorientation_deg": 27.8, "energy_J_m2": 0.94, "excess_volume_A": 0.28, "work_of_separation_J_m2": 2.81, "roomiest_hole_radius_A": 1.92, "roomiest_hole_radius_in_the_bulk_A": 1.79, "repeat_in_coincidence_cells": 1, "found_by": "A search of 692 trials on interatomic potentials, ranked by the learned PET-MAD, varied the grains' slide, the boundary's number of atoms and its repeat, at the crystal's composition. r²SCAN relaxed the lowest candidates, and this is the lowest of those that ended soundly, or the simplest that ties with it. Another form lies within 3% of its energy."}, "in_the_perfect_crystal": [{"form": "in place of Cu", "r²SCAN": {"site_without_the_guest": {"neighbours": "12 Cu at a mean 2.53 Å", "Voronoi_volume_A3": 11.4}, "guest_to_neighbours_A": {"Cu": [2.52, 2.52, 2.52, 2.52, 2.52, 2.52, 2.52, 2.52, 2.52, 2.52, 2.52, 2.52]}, "guest_Voronoi_volume_A3": 11.3, "largest_move_of_the_host_A": 0.02, "guest_Bader_charge_e": 0.1}}], "at_the_boundary": [{"form": "in place of Cu, on the plane", "such_places_per_nm2": 3.07, "r²SCAN": {"site_without_the_guest": {"neighbours": "9 Cu at a mean 2.42 Å", "Voronoi_volume_A3": 11.4}, "guest_to_neighbours_A": {"Cu": [2.25, 2.25, 2.37, 2.37, 2.41, 2.44, 2.47, 2.48, 2.49]}, "guest_Voronoi_volume_A3": 11.0, "largest_move_of_the_host_A": 0.08, "guest_Bader_charge_e": 0.23, "segregation_energy_eV": -0.36}}, {"form": "in place of Cu, on the plane", "such_places_per_nm2": 3.07, "r²SCAN": {"site_without_the_guest": {"neighbours": "11 Cu at a mean 2.50 Å", "Voronoi_volume_A3": 11.4}, "guest_to_neighbours_A": {"Cu": [2.43, 2.43, 2.43, 2.43, 2.44, 2.49, 2.51, 2.52, 2.53, 2.55, 2.56]}, "guest_Voronoi_volume_A3": 11.1, "largest_move_of_the_host_A": 0.08, "guest_Bader_charge_e": 0.09, "segregation_energy_eV": -0.22}}, {"form": "in place of Cu, 1.2 Å from the plane", "such_places_per_nm2": 6.14, "r²SCAN": {"site_without_the_guest": {"neighbours": "11 Cu at a mean 2.50 Å", "Voronoi_volume_A3": 11.5}, "guest_to_neighbours_A": {"Cu": [2.31, 2.38, 2.4, 2.43, 2.45, 2.49, 2.53, 2.55, 2.58, 2.6, 2.66]}, "guest_Voronoi_volume_A3": 11.2, "largest_move_of_the_host_A": 0.05, "guest_Bader_charge_e": 0.15, "segregation_energy_eV": -0.19}}, {"form": "in place of Cu, 2.2 Å from the plane", "such_places_per_nm2": 6.14, "r²SCAN": {"site_without_the_guest": {"neighbours": "10 Cu at a mean 2.49 Å", "Voronoi_volume_A3": 11.7}, "guest_to_neighbours_A": {"Cu": [2.24, 2.36, 2.4, 2.42, 2.42, 2.46, 2.47, 2.49, 2.53]}, "guest_Voronoi_volume_A3": 11.4, "largest_move_of_the_host_A": 0.18, "guest_Bader_charge_e": 0.23, "segregation_energy_eV": -0.19}}, {"form": "interstitial, 1.1 Å from the plane", "such_places_per_nm2": 6.14, "r²SCAN": {"nearest_site_of_the_clean_cell_A": 1.21, "guest_to_neighbours_A": {"Cu": [2.2, 2.27, 2.34, 2.39, 2.4, 2.46, 2.48, 2.51, 2.52]}, "guest_Voronoi_volume_A3": 10.9, "largest_move_of_the_host_A": 1.08, "guest_Bader_charge_e": 0.28, "segregation_energy_eV": -0.17}}, {"form": "in place of Cu, 1.3 Å from the plane", "such_places_per_nm2": 6.14, "r²SCAN": {"site_without_the_guest": {"neighbours": "12 Cu at a mean 2.56 Å", "Voronoi_volume_A3": 11.8}, "guest_to_neighbours_A": {"Cu": [2.38, 2.43, 2.5, 2.51, 2.51, 2.52, 2.53, 2.55, 2.57, 2.58, 2.64, 2.78]}, "guest_Voronoi_volume_A3": 11.5, "largest_move_of_the_host_A": 0.07, "guest_Bader_charge_e": 0.1, "segregation_energy_eV": -0.06}}, {"form": "in place of Cu, 3.5 Å from the plane (the tightest site)", "such_places_per_nm2": 6.14, "r²SCAN": {"site_without_the_guest": {"neighbours": "12 Cu at a mean 2.52 Å", "Voronoi_volume_A3": 11.3}, "guest_to_neighbours_A": {"Cu": [2.4, 2.47, 2.48, 2.48, 2.48, 2.48, 2.49, 2.54, 2.56, 2.56, 2.58, 2.66]}, "guest_Voronoi_volume_A3": 11.2, "largest_move_of_the_host_A": 0.07, "guest_Bader_charge_e": 0.12, "segregation_energy_eV": -0.05}}, {"form": "in place of Cu, on the plane (the roomiest site)", "such_places_per_nm2": 3.07, "r²SCAN": {"site_without_the_guest": {"neighbours": "13 Cu at a mean 2.74 Å", "Voronoi_volume_A3": 13.7}, "guest_to_neighbours_A": {"Cu": [2.44, 2.51, 2.52, 2.52, 2.53, 2.53, 2.6, 2.63, 2.71]}, "guest_Voronoi_volume_A3": 13.5, "largest_move_of_the_host_A": 0.1, "guest_Bader_charge_e": 0.12, "segregation_energy_eV": 0.1}}], "lowest_form": {"segregation_energy_eV": {"r²SCAN": -0.36, "PBEsol": -0.36, "RPBE": -0.36}, "agreement": "The methods agree on the sign. In r²SCAN, PBEsol and RPBE the boundary binds the guest. They span 0.00 eV, or 0% of the largest."}, "cohesion": {"method": "The cell is parted at the weakest cut that was found for the clean boundary (others may be as weak) by 13 Å of vacuum, with a dipole correction, and relaxed. The change in the work of separation is the guest's energy on the faces less that in its lowest form at the boundary (Rice and Wang's measure), so a positive one strengthens it and a negative one embrittles it. This is ideal brittle parting, with no plasticity, and it matters only as far as the guest gathers there. r²SCAN relaxed 6 of the potential's forms on the faces.", "lab_check": "This sort passed its lab check, of the sign of a guest's effect on cohesion in metals. Most of those measurements are loose, and the size of the change is unchecked.", "with_the_guest_in_its_lowest_form_on_or_just_under_either_face": {"form": "added, 0.3 Å beyond the outermost plane of a face", "r²SCAN": {"guest_to_neighbours_A": {"Cu": [2.36, 2.38, 2.39, 2.39, 2.4, 2.42]}, "largest_move_of_the_host_A": 0.16, "guest_Bader_charge_e": 0.09, "change_in_work_function_eV": 0.11, "segregation_energy_eV": -0.48}, "change_in_work_of_separation_eV_per_guest": {"r²SCAN": -0.12, "PBEsol": -0.05, "RPBE": 0.04}, "at_this_coverage": {"r²SCAN": {"J_m2": -0.02, "percent_of_the_clean_work": -0.7}}, "agreement": "In r²SCAN it lowers the work of separation of the boundary. In PBEsol and RPBE the value is within 0.05 eV of zero. They span 0.16 eV, or 133% of the largest."}, "with_the_guest_left_where_that_cut_finds_it": {"form": "0.3 Å beneath the outermost plane of a face, with one Cu site left empty on the other face", "r²SCAN": {"site_without_the_guest": {"neighbours": "6 Cu at a mean 2.46 Å"}, "guest_to_neighbours_A": {"Cu": [2.4, 2.41, 2.42, 2.46, 2.47, 2.47, 2.51, 2.54]}, "largest_move_of_the_host_A": 2.39, "guest_Bader_charge_e": 0.07, "change_in_work_function_eV": 0.02, "segregation_energy_eV": -0.46}, "change_in_work_of_separation_eV_per_guest": {"r²SCAN": -0.11, "PBEsol": -0.05, "RPBE": 0.04}, "at_this_coverage": {"r²SCAN": {"J_m2": -0.02, "percent_of_the_clean_work": -0.6}}, "agreement": "In r²SCAN it lowers the work of this parting, which isn't the easiest. In PBEsol and RPBE the value is within 0.05 eV of zero. They span 0.15 eV, or 136% of the largest."}}, "structure": {"about": "The lowest form at the boundary, relaxed in r²SCAN, in Å, from the guest outwards. The boundary is normal to z.", "cell": [[8.258, 5.263, 0.0], [-2.064, 10.526, 0.0], [0.0, 0.0, 24.396]], "atoms": "Si 0.00 0.00 0.00; Cu -0.06 0.63 2.16; Cu -0.04 0.64 -2.16; Cu -0.09 -1.96 -1.33; Cu -0.10 -1.98 1.31; Cu -0.05 2.40 -0.01; Cu 2.00 -1.39 0.00; Cu -2.13 -0.43 -1.17; Cu -2.14 -0.44 1.16; Cu 2.22 1.11 -0.05; Cu 1.96 -0.86 2.41; Cu 1.97 -0.85 -2.41; Cu -2.12 1.98 1.62; Cu -2.11 1.99 -1.65; Cu -2.12 -2.80 -0.02; Cu -0.09 -1.28 3.79; Cu 2.03 1.56 3.08; Cu -0.08 -1.27 -3.80; Cu 2.04 1.57 -3.09; Cu 1.97 3.29 1.31; Cu -0.09 2.98 2.76; Cu 1.97 3.31 -1.33; Cu -0.07 2.99 -2.77; Cu -3.93 1.13 -0.04; Cu -2.15 0.17 3.51; Cu -2.13 0.18 -3.52; Cu 0.20 -4.15 -0.04; Cu -2.14 -2.27 -2.77; Cu -2.16 -2.28 2.75; Cu 2.04 -3.32 1.57; Cu 2.05 -3.30 -1.60; Cu 4.05 -0.45 1.16; Cu 4.06 -0.43 -1.17; Cu -2.12 3.84 -0.01; Cu -4.19 -1.39 -0.01; Cu -0.05 1.18 4.54; Cu -0.04 1.19 -4.55; Cu -0.04 -3.70 3.06; Cu -0.03 -3.69 -3.07; Cu 4.09 1.97 1.57; Cu 4.10 1.98 -1.60; Cu -0.09 4.79 1.16; Cu 4.08 -2.77 -0.02; Cu -4.23 -0.83 -2.40; Cu -0.08 4.80 -1.17; Cu -4.25 -0.84 2.39; Cu 1.98 -0.25 4.86; Cu 1.99 -0.24 -4.87; Cu 1.99 -2.68 4.13; Cu 2.00 -2.67 -4.14; Cu -2.14 2.59 4.14; Cu -2.13 2.60 -4.16; Cu 4.04 0.17 3.51; Cu 4.06 0.18 -3.52; Cu 4.04 -2.29 2.74; Cu 4.06 -2.28 -2.76; Cu -4.17 1.56 3.08; Cu -4.16 1.57 -3.09; Cu -2.19 4.42 2.38; Cu -2.18 4.43 -2.40; Cu -2.12 -4.63 -2.20; Cu -2.14 -4.64 2.21; Cu -2.04 -5.22 0.00; Cu 2.06 5.33 0.00; Cu 1.98 3.98 3.80; Cu 1.99 3.99 -3.81; Cu -2.14 -1.66 5.21; Cu -2.13 -1.66 -5.22; Cu -0.07 -0.66 6.25; Cu -0.06 -0.65 -6.27; Cu 2.00 2.19 5.57; Cu 2.01 2.19 -5.58; Cu -0.08 3.60 5.21; Cu -0.07 3.60 -5.22; Cu 4.06 2.59 4.13; Cu -2.13 0.78 5.93; Cu -0.06 -3.08 5.56; Cu -2.12 0.79 -5.94; Cu -0.05 -3.07 -5.57; Cu 4.07 2.60 -4.15; Cu -4.21 -0.25 4.86; Cu -4.20 -0.24 -4.87; Cu -0.09 5.43 3.51; Cu -2.11 -4.07 -4.57; Cu -0.08 5.44 -3.52; Cu -2.12 -4.08 4.56; Cu 1.99 5.87 2.22; Cu 2.00 5.88 -2.22; Cu 4.05 -1.67 5.21; Cu 4.06 -1.66 -5.21; Cu -0.06 1.78 6.97; Cu -0.05 1.79 -6.99; Cu 1.99 -2.07 6.62; Cu 1.99 -2.06 -6.63; Cu 4.06 0.78 5.93; Cu 4.07 0.78 -5.94; Cu -4.19 2.19 5.57; Cu -4.18 2.19 -5.58; Cu -0.09 -5.51 4.86; Cu -0.07 -5.50 -4.87; Cu 2.01 0.37 7.33; Cu 2.02 0.37 -7.34; Cu -2.16 -7.23 -1.33; Cu -2.14 3.20 6.62; Cu -2.13 3.20 -6.64; Cu -2.17 -7.25 1.31; Cu 2.00 -4.49 5.93; Cu 2.01 -4.48 -5.94; Cu -2.14 -6.53 -3.81; Cu -2.16 -6.54 3.80; Cu -2.14 -1.06 7.63; Cu -2.14 -1.06 -7.64; Cu 1.99 4.60 6.26; Cu 2.00 4.61 -6.27; Cu -2.12 -3.48 6.98; Cu -2.11 -3.47 -6.99; Cu -4.21 -2.07 6.63; Cu -4.20 -2.06 -6.64; Cu 2.00 6.44 4.56; Cu 2.02 6.45 -4.57; Cu -0.06 -2.47 8.06; Cu -0.06 -2.47 -8.07; Cu -4.18 0.37 7.33; Cu -4.18 0.37 -7.34; Cu -0.05 -0.05 8.68; Cu -0.04 -0.05 -8.69; Cu 4.05 -1.07 7.63; Cu -0.08 4.20 7.63; Cu 4.06 -1.06 -7.64; Cu -0.07 4.20 -7.64; Cu 2.00 2.79 8.06; Cu -2.11 1.40 8.39; Cu 2.00 2.80 -8.07; Cu -2.11 1.40 -8.40; Cu -0.05 -4.90 7.33; Cu -0.05 -4.89 -7.34; Cu -2.13 -5.92 -6.27; Cu -2.14 -5.93 6.26; Cu 4.08 1.40 8.39; Cu 1.97 -1.44 9.12; Cu 4.09 1.40 -8.40; Cu 1.97 -1.44 -9.13; Cu 2.02 -3.87 8.39; Cu 2.02 -3.86 -8.40; Cu -4.20 2.79 8.06; Cu -4.19 2.80 -8.07; Cu -0.05 2.40 9.44; Cu -0.05 2.40 -9.45; Cu 2.05 0.96 9.80; Cu 2.05 0.96 -9.81; Cu -2.12 -2.86 9.44; Cu -2.11 -2.86 -9.45; Cu 2.01 7.05 6.98; Cu -2.16 3.82 9.12; Cu 2.01 7.05 -6.99; Cu -2.16 3.82 -9.13; Cu -4.23 -1.44 9.12; Cu -4.22 -1.44 -9.13; Cu -2.13 -0.50 9.98; Cu -2.12 -0.49 -9.99; Cu 2.02 5.21 8.68; Cu 2.02 5.22 -8.69; Cu -2.11 -5.32 8.68; Cu -2.11 -5.31 -8.69; Cu 4.08 -2.86 9.44; Cu 4.08 -2.86 -9.45; Cu -4.14 0.96 9.80; Cu -4.14 0.97 -9.81; Cu -0.01 -4.30 9.80; Cu -0.01 -4.30 -9.81; Cu -0.11 -1.85 10.60; Cu -0.11 -1.85 -10.61; Cu 4.07 -0.50 9.98; Cu 4.07 -0.50 -9.99; Cu -0.05 0.57 11.03; Cu -0.05 0.57 -11.04; Cu -0.06 4.76 9.98; Cu -0.06 4.77 -9.99; Cu -2.10 2.10 10.87; Cu -2.10 2.10 -10.88; Cu 1.96 3.41 10.60; Cu 1.96 3.41 -10.61; Cu 2.03 -3.17 10.87; Cu 2.03 -3.17 -10.88; Cu 4.09 2.10 10.87; Cu 4.09 2.10 -10.88; Cu -2.11 -4.70 11.03; Cu -2.11 -4.70 -11.04; Cu 1.73 -1.00 12.19; Cu -2.21 0.07 12.19; Cu 1.99 1.52 12.19; Cu -0.09 2.90 12.19; Cu -2.16 -2.36 12.19; Cu 2.02 5.83 11.03; Cu 2.02 5.83 -11.04; Cu -0.07 -3.74 12.19; Cu 3.98 0.07 12.19; Cu -2.17 -7.11 10.60; Cu -2.17 -7.11 -10.61; Cu -4.20 1.52 12.19; Cu 4.04 -2.36 12.19; Cu -2.40 4.26 12.19; Cu -0.14 5.33 12.19; Cu 3.80 4.26 12.19"}, "run_times": ["relaxations with the learned potential PET-MAD, which propose the guest's sites, 3 runs (108 to 204 atoms): 118 to 764 s each on 16 vCPUs (AMD EPYC, Intel Xeon).", "r²SCAN relaxation, 4 runs (108 to 109 atoms): 94 to 186 s each on 8 vCPUs (AMD EPYC).", "r²SCAN single point, with a search for lower electronic states, in the DFT code, 2 runs (108 atoms): 354 to 399 s each on 16 vCPUs (AMD EPYC).", "PBEsol stresses of the perfect crystal, for its lattice, in the DFT code (1 atoms): 4 s on 16 vCPUs (AMD EPYC).", "PBEsol single point, with a search for lower electronic states, in the DFT code, 2 runs (108 atoms): 319 to 565 s each on 8 vCPUs (AMD EPYC).", "RPBE stresses of the perfect crystal, for its lattice, in the DFT code (1 atoms): 5 s on 16 vCPUs (AMD EPYC).", "RPBE single point, with a search for lower electronic states, in the DFT code, 2 runs (108 atoms): 466 to 529 s each on 8 vCPUs (AMD EPYC).", "r²SCAN relaxation, 11 runs (204 to 205 atoms): 140 to 689 s each on 16 vCPUs (AMD EPYC, Intel Xeon, Intel Xeon 6975P-C).", "r²SCAN single point, with a search for lower electronic states, in the DFT code (204 atoms): 604 s on 32 vCPUs (AMD EPYC).", "r²SCAN relaxation, 8 runs (204 to 205 atoms): 15 to 27 s each on one H100.", "r²SCAN single point, with a search for lower electronic states, in the DFT code, 10 runs (204 to 205 atoms): 52 to 70 s each on one H100.", "PBEsol single point, with a search for lower electronic states, in the DFT code, 3 runs (204 to 205 atoms): 31 to 39 s each on one H100.", "PBEsol single point, with a search for lower electronic states, in the DFT code, 2 runs (204 atoms): 27 to 35 s each on one H200.", "RPBE single point, with a search for lower electronic states, in the DFT code, 3 runs (204 to 205 atoms): 33 to 47 s each on one H100.", "RPBE single point, with a search for lower electronic states, in the DFT code, 2 runs (204 atoms): 30 to 37 s each on one H200.", "r²SCAN single point, with a search for lower electronic states, in the DFT code (204 atoms): 66 s on one H200."]}